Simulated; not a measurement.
{"series": "Solutes and the host's own atoms diffusing along the coincidence interface of Cu(111) with C-terminated 3C-SiC(-1-1-1)", "what_changes": "the moving element", "about": "These values are gathered from the members' own records, and the series may have further members that aren't given here. A pair of members is compared in the methods that have both. The methods disagree on it if two put it in opposite orders, each by more than any stated margin, and it's otherwise too close to tell if one is within that margin. Signs are counted likewise. A percentage is null where the mean size is within the margin. Agreement between methods doesn't show that they're right.", "quantities": [{"quantity": "activation energy in the easiest direction, in eV", "methods_and_checks": [{"for": ["H", "C", "O", "F", "Mg", "Al", "Si", "P", "S", "Cl", "Ti", "Ni", "Cu's own atoms", "Zn", "Zr", "Ru", "Pd", "Ag", "In", "Sn", "Ta", "Bi"], "about": "r²SCAN forms and saddles in the DFT code, from a learned potential's search, with the other methods as single points on those structures, scaled to their own lattices. They're at 0 K, with one defect in a small periodic cell. Each activation energy counts from the lowest state in its own cell, so an interface that binds the mover can have a higher one than the crystal and still carry more. H, B, C, N and O were made to travel only as interstitials. Guests weren't tried inside the liner or cap. This sort missed its lab check, of activation energies along wires' interfaces. Differences between liners or caps were off by 0.39 eV, or 128% of their measured size. Real liners and caps are often amorphous, and ours are crystals."}, {"for": ["Mn", "Co"], "about": "r²SCAN forms and saddles in the DFT code, from a learned potential's search, with the other methods as single points on those structures, scaled to their own lattices. They're at 0 K, with one defect in a small periodic cell. Each activation energy counts from the lowest state in its own cell, so an interface that binds the mover can have a higher one than the crystal and still carry more. H, B, C, N and O were made to travel only as interstitials. Guests weren't tried inside the liner or cap. This sort missed its lab check, of activation energies along wires' interfaces. Differences between liners or caps were off by 0.39 eV, or 128% of their measured size. Real liners and caps are often amorphous, and ours are crystals."}], "members": [{"member": "H", "r²SCAN": 0.79, "PBEsol": 0.57, "RPBE": 0.81}, {"member": "C", "r²SCAN": 1.19, "PBEsol": 1.15, "RPBE": 1.39}, {"member": "O", "r²SCAN": 1.49, "PBEsol": 1.63, "RPBE": 1.34}, {"member": "F", "note": "For F as an interstitial, at the interface: its lowest form also has Cu of the clean cell over 0.7 Å from any site, as when the guest pushes an atom aside or takes its place, or the other material flexes.", "r²SCAN": 1.18, "PBEsol": 1.34, "RPBE": 1.02}, {"member": "Mg", "r²SCAN": 1.29, "PBEsol": 1.47, "RPBE": 1.04}, {"member": "Al", "r²SCAN": 1.01, "PBEsol": 1.21, "RPBE": 0.87}, {"member": "Si", "note": "For Si in place of Cu, with one Cu vacancy, at the interface: at its highest point in either direction the two sides have sheared by 0.6 Å, which one defect couldn't do to a wide interface, so that barrier may depend on the cell's width. For Si in place of Cu, with one Cu vacancy, at the interface: its highest hop along [-101] moves 3 atoms at once, by 7.8 Å in all, in a cell only 9.1 Å wide, so its barrier may depend on that width.", "r²SCAN": 1.83, "PBEsol": 1.94, "RPBE": 1.48}, {"member": "P", "r²SCAN": 2.21, "PBEsol": 2.36, "RPBE": 1.93}, {"member": "S", "note": "For S in place of Cu, with one Cu vacancy, at the interface: at its highest point in either direction the two sides have sheared by 0.4 Å, which one defect couldn't do to a wide interface, so that barrier may depend on the cell's width. For S in place of Cu, with one Cu vacancy, at the interface: its highest hop along [-101] moves 5 atoms at once, by 8.2 Å in all, in a cell only 9.1 Å wide, so its barrier may depend on that width.", "r²SCAN": 2.04, "PBEsol": 2.22, "RPBE": 1.62}, {"member": "Cl", "r²SCAN": 1.65, "PBEsol": 1.68, "RPBE": 1.51}, {"member": "Ti", "note": "For Ti in place of Cu, with one Cu vacancy, at the interface: at its highest point in either direction the two sides have sheared by 0.5 Å, which one defect couldn't do to a wide interface, so that barrier may depend on the cell's width.", "r²SCAN": 2.0, "PBEsol": 2.2, "RPBE": 1.84}, {"member": "Mn", "r²SCAN": 1.24, "PBEsol": 1.57, "RPBE": 1.02}, {"member": "Co", "note": "For Co in place of Cu, with one Cu vacancy, at the interface: at its highest point in either direction the two sides have sheared by 0.4 Å, which one defect couldn't do to a wide interface, so that barrier may depend on the cell's width.", "r²SCAN": 1.34, "PBEsol": 1.6, "RPBE": 1.13}, {"member": "Ni", "r²SCAN": 1.44, "PBEsol": 1.82, "RPBE": 1.38}, {"member": "Cu's own atoms", "r²SCAN": 1.13, "PBEsol": 1.29, "RPBE": 0.97}, {"member": "Zn", "note": "For Zn in place of Cu, with one Cu vacancy, at the interface: at its highest point in either direction the two sides have sheared by 0.5 Å, which one defect couldn't do to a wide interface, so that barrier may depend on the cell's width.", "r²SCAN": 1.06, "PBEsol": 1.24, "RPBE": 0.8}, {"member": "Zr", "note": "For Zr in place of Cu, with one Cu vacancy, at the interface: in this narrow cell it can travel through its periodic image, by a closed row of displaced atoms or by leaving a part of itself behind, which is no lone defect's route. Such forms, and the hops whose proposed paths do so, were set aside. ", "r²SCAN": 2.03, "PBEsol": 2.14, "RPBE": 1.78}, {"member": "Ru", "r²SCAN": 1.9, "PBEsol": 2.2, "RPBE": 1.73}, {"member": "Pd", "r²SCAN": 1.69, "PBEsol": 1.87, "RPBE": 1.45}, {"member": "Ag", "note": "For Ag in place of Cu, with one Cu vacancy, at the interface: at its highest point in either direction the two sides have sheared by 0.4 Å, which one defect couldn't do to a wide interface, so that barrier may depend on the cell's width.", "r²SCAN": 1.29, "PBEsol": 1.52, "RPBE": 1.05}, {"member": "In", "note": "For In in place of Cu, with one Cu vacancy, at the interface: at its highest point in either direction the two sides have sheared by 0.5 Å, which one defect couldn't do to a wide interface, so that barrier may depend on the cell's width.", "r²SCAN": 0.97, "PBEsol": 1.14, "RPBE": 0.74}, {"member": "Sn", "r²SCAN": 1.42, "PBEsol": 1.55, "RPBE": 1.27}, {"member": "Ta", "note": "For Ta in place of Cu, with one Cu vacancy, at the interface: in this narrow cell it can travel through its periodic image, by a closed row of displaced atoms or by leaving a part of itself behind, which is no lone defect's route. Such forms, and the hops whose proposed paths do so, were set aside. ", "r²SCAN": 2.23, "PBEsol": 2.53, "RPBE": 1.92}, {"member": "Bi", "r²SCAN": 1.47, "PBEsol": 1.54, "RPBE": 1.26}], "agreement": {"margin": 0.05, "PBEsol against r²SCAN": {"on_each_member's_sign": {"agree": 24, "disagree": 0}, "on_each_pair's_order": {"agree": 237, "disagree": 6, "too_close_to_tell": 33}, "mean_difference": 0.162, "mean_absolute_difference_as_percent_of_the_mean_size": 12.3, "mean_absolute_difference_in_changes_between_members_as_percent_of_their_mean_size": 27.2}, "RPBE against r²SCAN": {"on_each_member's_sign": {"agree": 24, "disagree": 0}, "on_each_pair's_order": {"agree": 239, "disagree": 7, "too_close_to_tell": 30}, "mean_difference": -0.189, "mean_absolute_difference_as_percent_of_the_mean_size": 13.9, "mean_absolute_difference_in_changes_between_members_as_percent_of_their_mean_size": 26.5}}}, {"quantity": "segregation energy of the lowest state, in eV (negative where it's bound)", "methods_and_checks": [{"for": ["H", "C", "O", "F", "Mg", "Al", "Si", "P", "S", "Cl", "Ti", "Ni", "Zn", "Zr", "Ru", "Pd", "Ag", "In", "Sn", "Ta", "Bi"], "about": "r²SCAN forms and saddles in the DFT code, from a learned potential's search, with the other methods as single points on those structures, scaled to their own lattices. They're at 0 K, with one defect in a small periodic cell. Each activation energy counts from the lowest state in its own cell, so an interface that binds the mover can have a higher one than the crystal and still carry more. H, B, C, N and O were made to travel only as interstitials. Guests weren't tried inside the liner or cap. This sort missed its lab check, of activation energies along wires' interfaces. Differences between liners or caps were off by 0.39 eV, or 128% of their measured size. Real liners and caps are often amorphous, and ours are crystals."}, {"for": ["Mn", "Co"], "about": "r²SCAN forms and saddles in the DFT code, from a learned potential's search, with the other methods as single points on those structures, scaled to their own lattices. They're at 0 K, with one defect in a small periodic cell. Each activation energy counts from the lowest state in its own cell, so an interface that binds the mover can have a higher one than the crystal and still carry more. H, B, C, N and O were made to travel only as interstitials. Guests weren't tried inside the liner or cap. This sort missed its lab check, of activation energies along wires' interfaces. Differences between liners or caps were off by 0.39 eV, or 128% of their measured size. Real liners and caps are often amorphous, and ours are crystals."}], "members": [{"member": "H", "r²SCAN": -0.48, "PBEsol": -0.2, "RPBE": -0.6}, {"member": "C", "r²SCAN": -0.31, "PBEsol": -0.21, "RPBE": -0.63}, {"member": "O", "r²SCAN": -1.03, "PBEsol": -1.13, "RPBE": -1.12}, {"member": "F", "note": "For F as an interstitial, at the interface: its lowest form also has Cu of the clean cell over 0.7 Å from any site, as when the guest pushes an atom aside or takes its place, or the other material flexes.", "r²SCAN": -0.59, "PBEsol": -0.52, "RPBE": -0.59}, {"member": "Mg", "r²SCAN": -1.05, "PBEsol": -0.97, "RPBE": -0.9}, {"member": "Al", "r²SCAN": -0.27, "PBEsol": -0.32, "RPBE": -0.27}, {"member": "Si", "note": "For Si in place of Cu, with one Cu vacancy, at the interface: at its highest point in either direction the two sides have sheared by 0.6 Å, which one defect couldn't do to a wide interface, so that barrier may depend on the cell's width. For Si in place of Cu, with one Cu vacancy, at the interface: its highest hop along [-101] moves 3 atoms at once, by 7.8 Å in all, in a cell only 9.1 Å wide, so its barrier may depend on that width.", "r²SCAN": -0.56, "PBEsol": -0.55, "RPBE": -0.53}, {"member": "P", "r²SCAN": -0.86, "PBEsol": -0.81, "RPBE": -0.76}, {"member": "S", "note": "For S in place of Cu, with one Cu vacancy, at the interface: at its highest point in either direction the two sides have sheared by 0.4 Å, which one defect couldn't do to a wide interface, so that barrier may depend on the cell's width. For S in place of Cu, with one Cu vacancy, at the interface: its highest hop along [-101] moves 5 atoms at once, by 8.2 Å in all, in a cell only 9.1 Å wide, so its barrier may depend on that width.", "r²SCAN": -1.04, "PBEsol": -0.97, "RPBE": -0.96}, {"member": "Cl", "r²SCAN": -0.97, "PBEsol": -0.75, "RPBE": -0.97}, {"member": "Ti", "note": "For Ti in place of Cu, with one Cu vacancy, at the interface: at its highest point in either direction the two sides have sheared by 0.5 Å, which one defect couldn't do to a wide interface, so that barrier may depend on the cell's width.", "r²SCAN": -1.97, "PBEsol": -1.96, "RPBE": -1.82}, {"member": "Mn", "PBEsol": -0.68, "RPBE": -0.61}, {"member": "Co", "note": "For Co in place of Cu, with one Cu vacancy, at the interface: at its highest point in either direction the two sides have sheared by 0.4 Å, which one defect couldn't do to a wide interface, so that barrier may depend on the cell's width.", "r²SCAN": -0.21, "PBEsol": -0.14, "RPBE": -0.16}, {"member": "Ni", "r²SCAN": -0.04, "PBEsol": -0.03, "RPBE": -0.02}, {"member": "Zn", "note": "For Zn in place of Cu, with one Cu vacancy, at the interface: at its highest point in either direction the two sides have sheared by 0.5 Å, which one defect couldn't do to a wide interface, so that barrier may depend on the cell's width.", "r²SCAN": -0.07, "PBEsol": -0.06, "RPBE": -0.07}, {"member": "Zr", "note": "For Zr in place of Cu, with one Cu vacancy, at the interface: in this narrow cell it can travel through its periodic image, by a closed row of displaced atoms or by leaving a part of itself behind, which is no lone defect's route. Such forms, and the hops whose proposed paths do so, were set aside. ", "r²SCAN": -2.07, "PBEsol": -2.04, "RPBE": -1.95}, {"member": "Ru", "r²SCAN": -0.17, "PBEsol": -0.19, "RPBE": -0.18}, {"member": "Pd", "r²SCAN": 0.01, "PBEsol": 0.01, "RPBE": -0.04}, {"member": "Ag", "note": "For Ag in place of Cu, with one Cu vacancy, at the interface: at its highest point in either direction the two sides have sheared by 0.4 Å, which one defect couldn't do to a wide interface, so that barrier may depend on the cell's width.", "r²SCAN": -0.04, "PBEsol": -0.04, "RPBE": -0.09}, {"member": "In", "note": "For In in place of Cu, with one Cu vacancy, at the interface: at its highest point in either direction the two sides have sheared by 0.5 Å, which one defect couldn't do to a wide interface, so that barrier may depend on the cell's width.", "r²SCAN": -0.12, "PBEsol": -0.08, "RPBE": -0.16}, {"member": "Sn", "r²SCAN": -0.3, "PBEsol": -0.25, "RPBE": -0.31}, {"member": "Ta", "note": "For Ta in place of Cu, with one Cu vacancy, at the interface: in this narrow cell it can travel through its periodic image, by a closed row of displaced atoms or by leaving a part of itself behind, which is no lone defect's route. Such forms, and the hops whose proposed paths do so, were set aside. ", "r²SCAN": -1.64, "PBEsol": -1.67, "RPBE": -1.54}, {"member": "Bi"}]}, {"quantity": "activation energy in the easiest direction less the perfect crystal's, in eV", "methods_and_checks": [{"for": ["H", "C", "O", "F", "Mg", "Al", "Si", "P", "S", "Cl", "Ti", "Ni", "Cu's own atoms", "Zn", "Zr", "Ru", "Pd", "Ag", "In", "Sn", "Ta", "Bi"], "about": "r²SCAN forms and saddles in the DFT code, from a learned potential's search, with the other methods as single points on those structures, scaled to their own lattices. They're at 0 K, with one defect in a small periodic cell. Each activation energy counts from the lowest state in its own cell, so an interface that binds the mover can have a higher one than the crystal and still carry more. H, B, C, N and O were made to travel only as interstitials. Guests weren't tried inside the liner or cap. This sort missed its lab check, of activation energies along wires' interfaces. Differences between liners or caps were off by 0.39 eV, or 128% of their measured size. Real liners and caps are often amorphous, and ours are crystals."}, {"for": ["Mn", "Co"], "about": "r²SCAN forms and saddles in the DFT code, from a learned potential's search, with the other methods as single points on those structures, scaled to their own lattices. They're at 0 K, with one defect in a small periodic cell. Each activation energy counts from the lowest state in its own cell, so an interface that binds the mover can have a higher one than the crystal and still carry more. H, B, C, N and O were made to travel only as interstitials. Guests weren't tried inside the liner or cap. This sort missed its lab check, of activation energies along wires' interfaces. Differences between liners or caps were off by 0.39 eV, or 128% of their measured size. Real liners and caps are often amorphous, and ours are crystals."}], "members": [{"member": "H", "r²SCAN": 0.43, "PBEsol": 0.17, "RPBE": 0.5}, {"member": "C", "r²SCAN": 0.03, "PBEsol": -0.05, "RPBE": 0.33}, {"member": "O", "r²SCAN": 0.9, "PBEsol": 1.06, "RPBE": 0.88}, {"member": "F", "note": "For F as an interstitial, at the interface: its lowest form also has Cu of the clean cell over 0.7 Å from any site, as when the guest pushes an atom aside or takes its place, or the other material flexes.", "r²SCAN": 0.07, "PBEsol": 0.13, "RPBE": -0.02}, {"member": "Mg", "r²SCAN": -0.5, "RPBE": -0.5}, {"member": "Al", "r²SCAN": -0.87, "PBEsol": -0.77, "RPBE": -0.76}, {"member": "Si", "note": "For Si in place of Cu, with one Cu vacancy, at the interface: at its highest point in either direction the two sides have sheared by 0.6 Å, which one defect couldn't do to a wide interface, so that barrier may depend on the cell's width. For Si in place of Cu, with one Cu vacancy, at the interface: its highest hop along [-101] moves 3 atoms at once, by 7.8 Å in all, in a cell only 9.1 Å wide, so its barrier may depend on that width.", "r²SCAN": 0.01, "PBEsol": 0.08, "RPBE": -0.08}, {"member": "P", "r²SCAN": 0.7, "RPBE": 0.64}, {"member": "S", "note": "For S in place of Cu, with one Cu vacancy, at the interface: at its highest point in either direction the two sides have sheared by 0.4 Å, which one defect couldn't do to a wide interface, so that barrier may depend on the cell's width. For S in place of Cu, with one Cu vacancy, at the interface: its highest hop along [-101] moves 5 atoms at once, by 8.2 Å in all, in a cell only 9.1 Å wide, so its barrier may depend on that width.", "r²SCAN": 0.56, "PBEsol": 0.61}, {"member": "Cl", "r²SCAN": 0.21, "PBEsol": 0.09, "RPBE": 0.26}, {"member": "Ti", "note": "For Ti in place of Cu, with one Cu vacancy, at the interface: at its highest point in either direction the two sides have sheared by 0.5 Å, which one defect couldn't do to a wide interface, so that barrier may depend on the cell's width.", "r²SCAN": 0.13, "PBEsol": 0.23, "RPBE": 0.22}, {"member": "Mn", "PBEsol": -0.46, "RPBE": -0.63}, {"member": "Co", "note": "For Co in place of Cu, with one Cu vacancy, at the interface: at its highest point in either direction the two sides have sheared by 0.4 Å, which one defect couldn't do to a wide interface, so that barrier may depend on the cell's width.", "r²SCAN": -0.64, "PBEsol": -0.77, "RPBE": -0.71}, {"member": "Ni", "r²SCAN": -0.84, "PBEsol": -0.56, "RPBE": -0.6}, {"member": "Cu's own atoms", "r²SCAN": -0.84, "PBEsol": -0.78}, {"member": "Zn", "note": "For Zn in place of Cu, with one Cu vacancy, at the interface: at its highest point in either direction the two sides have sheared by 0.5 Å, which one defect couldn't do to a wide interface, so that barrier may depend on the cell's width.", "PBEsol": -0.77, "RPBE": -0.84}, {"member": "Zr", "note": "For Zr in place of Cu, with one Cu vacancy, at the interface: in this narrow cell it can travel through its periodic image, by a closed row of displaced atoms or by leaving a part of itself behind, which is no lone defect's route. Such forms, and the hops whose proposed paths do so, were set aside. ", "r²SCAN": 0.47, "PBEsol": 0.46}, {"member": "Ru", "r²SCAN": -0.5, "PBEsol": -0.36, "RPBE": -0.47}, {"member": "Pd", "r²SCAN": -0.37, "PBEsol": -0.33, "RPBE": -0.37}, {"member": "Ag", "note": "For Ag in place of Cu, with one Cu vacancy, at the interface: at its highest point in either direction the two sides have sheared by 0.4 Å, which one defect couldn't do to a wide interface, so that barrier may depend on the cell's width.", "r²SCAN": -0.51, "RPBE": -0.51}, {"member": "In", "note": "For In in place of Cu, with one Cu vacancy, at the interface: at its highest point in either direction the two sides have sheared by 0.5 Å, which one defect couldn't do to a wide interface, so that barrier may depend on the cell's width."}, {"member": "Sn", "r²SCAN": -0.26, "PBEsol": -0.22, "RPBE": -0.19}, {"member": "Ta", "note": "For Ta in place of Cu, with one Cu vacancy, at the interface: in this narrow cell it can travel through its periodic image, by a closed row of displaced atoms or by leaving a part of itself behind, which is no lone defect's route. Such forms, and the hops whose proposed paths do so, were set aside. ", "PBEsol": 0.56, "RPBE": 0.15}, {"member": "Bi", "r²SCAN": 0.01, "PBEsol": -0.02, "RPBE": -0.01}]}, {"quantity": "activation energy of that mover's dilute flux in the easiest direction less the perfect crystal's, in eV (with the segregation energy counted)", "methods_and_checks": [{"for": ["H", "C", "O", "F", "Mg", "Al", "Si", "P", "S", "Cl", "Ti", "Ni", "Zn", "Zr", "Ru", "Pd", "Ag", "In", "Sn", "Ta", "Bi"], "about": "r²SCAN forms and saddles in the DFT code, from a learned potential's search, with the other methods as single points on those structures, scaled to their own lattices. They're at 0 K, with one defect in a small periodic cell. Each activation energy counts from the lowest state in its own cell, so an interface that binds the mover can have a higher one than the crystal and still carry more. H, B, C, N and O were made to travel only as interstitials. Guests weren't tried inside the liner or cap. This sort missed its lab check, of activation energies along wires' interfaces. Differences between liners or caps were off by 0.39 eV, or 128% of their measured size. Real liners and caps are often amorphous, and ours are crystals."}, {"for": ["Mn", "Co"], "about": "r²SCAN forms and saddles in the DFT code, from a learned potential's search, with the other methods as single points on those structures, scaled to their own lattices. They're at 0 K, with one defect in a small periodic cell. Each activation energy counts from the lowest state in its own cell, so an interface that binds the mover can have a higher one than the crystal and still carry more. H, B, C, N and O were made to travel only as interstitials. Guests weren't tried inside the liner or cap. This sort missed its lab check, of activation energies along wires' interfaces. Differences between liners or caps were off by 0.39 eV, or 128% of their measured size. Real liners and caps are often amorphous, and ours are crystals."}], "members": [{"member": "H", "r²SCAN": -0.06, "PBEsol": -0.03, "RPBE": -0.1}, {"member": "C", "r²SCAN": -0.28, "PBEsol": -0.26, "RPBE": -0.29}, {"member": "O", "r²SCAN": -0.13, "PBEsol": -0.07, "RPBE": -0.24}, {"member": "F", "note": "For F as an interstitial, at the interface: its lowest form also has Cu of the clean cell over 0.7 Å from any site, as when the guest pushes an atom aside or takes its place, or the other material flexes.", "r²SCAN": -0.52, "PBEsol": -0.38, "RPBE": -0.61}, {"member": "Mg", "r²SCAN": -1.55, "PBEsol": -1.38, "RPBE": -1.4}, {"member": "Al", "r²SCAN": -1.15, "PBEsol": -1.09, "RPBE": -1.03}, {"member": "Si", "note": "For Si in place of Cu, with one Cu vacancy, at the interface: at its highest point in either direction the two sides have sheared by 0.6 Å, which one defect couldn't do to a wide interface, so that barrier may depend on the cell's width. For Si in place of Cu, with one Cu vacancy, at the interface: its highest hop along [-101] moves 3 atoms at once, by 7.8 Å in all, in a cell only 9.1 Å wide, so its barrier may depend on that width.", "r²SCAN": -0.55, "PBEsol": -0.47, "RPBE": -0.61}, {"member": "P", "r²SCAN": -0.16, "PBEsol": -0.09, "RPBE": -0.12}, {"member": "S", "note": "For S in place of Cu, with one Cu vacancy, at the interface: at its highest point in either direction the two sides have sheared by 0.4 Å, which one defect couldn't do to a wide interface, so that barrier may depend on the cell's width. For S in place of Cu, with one Cu vacancy, at the interface: its highest hop along [-101] moves 5 atoms at once, by 8.2 Å in all, in a cell only 9.1 Å wide, so its barrier may depend on that width.", "r²SCAN": -0.47, "PBEsol": -0.37, "RPBE": -0.62}, {"member": "Cl", "r²SCAN": -0.77, "PBEsol": -0.67, "RPBE": -0.71}, {"member": "Ti", "note": "For Ti in place of Cu, with one Cu vacancy, at the interface: at its highest point in either direction the two sides have sheared by 0.5 Å, which one defect couldn't do to a wide interface, so that barrier may depend on the cell's width.", "r²SCAN": -1.85, "PBEsol": -1.73, "RPBE": -1.6}, {"member": "Mn", "r²SCAN": -1.37, "PBEsol": -1.14, "RPBE": -1.24}, {"member": "Co", "note": "For Co in place of Cu, with one Cu vacancy, at the interface: at its highest point in either direction the two sides have sheared by 0.4 Å, which one defect couldn't do to a wide interface, so that barrier may depend on the cell's width.", "r²SCAN": -0.86, "PBEsol": -0.9, "RPBE": -0.87}, {"member": "Ni", "r²SCAN": -0.88, "PBEsol": -0.6, "RPBE": -0.62}, {"member": "Zn", "note": "For Zn in place of Cu, with one Cu vacancy, at the interface: at its highest point in either direction the two sides have sheared by 0.5 Å, which one defect couldn't do to a wide interface, so that barrier may depend on the cell's width.", "r²SCAN": -0.92, "PBEsol": -0.83, "RPBE": -0.91}, {"member": "Zr", "note": "For Zr in place of Cu, with one Cu vacancy, at the interface: in this narrow cell it can travel through its periodic image, by a closed row of displaced atoms or by leaving a part of itself behind, which is no lone defect's route. Such forms, and the hops whose proposed paths do so, were set aside. ", "r²SCAN": -1.6, "PBEsol": -1.57, "RPBE": -1.56}, {"member": "Ru", "r²SCAN": -0.67, "PBEsol": -0.56, "RPBE": -0.66}, {"member": "Pd", "r²SCAN": -0.36, "PBEsol": -0.32}, {"member": "Ag", "note": "For Ag in place of Cu, with one Cu vacancy, at the interface: at its highest point in either direction the two sides have sheared by 0.4 Å, which one defect couldn't do to a wide interface, so that barrier may depend on the cell's width.", "r²SCAN": -0.55, "PBEsol": -0.43, "RPBE": -0.6}, {"member": "In", "note": "For In in place of Cu, with one Cu vacancy, at the interface: at its highest point in either direction the two sides have sheared by 0.5 Å, which one defect couldn't do to a wide interface, so that barrier may depend on the cell's width."}, {"member": "Sn", "r²SCAN": -0.55, "PBEsol": -0.47, "RPBE": -0.5}, {"member": "Ta", "note": "For Ta in place of Cu, with one Cu vacancy, at the interface: in this narrow cell it can travel through its periodic image, by a closed row of displaced atoms or by leaving a part of itself behind, which is no lone defect's route. Such forms, and the hops whose proposed paths do so, were set aside. ", "r²SCAN": -1.29, "PBEsol": -1.11, "RPBE": -1.39}, {"member": "Bi", "PBEsol": -0.35}]}]}